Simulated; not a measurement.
{"material": "C2/m HgCdO₂(11-1) on R-3c AlF₃(01-12)", "family": "junctions of semiconductors and insulators", "design": {"substrate": "AlF3", "film": "HgCdO2", "fit": 1}, "method": "One abrupt interface between two stoichiometric slabs in vacuum, at 0 K, with the film strained to the substrate. Indices are on the axes of each space group's standard setting. Each crystal was relaxed beforehand in r²SCAN+rVV10 in VASP. The learned potential PET-MAD ranked its faces and endings, and with D3 chose the arrangement, and but for magnetic metals and some other magnets set the film's thinning and inner displacements and each slab's far face, which DFT holds as they are. r²SCAN+rVV10 in our DFT code (PAW, 480 eV, dipole correction) relaxed up to 6 Å on each side of the interface, and the same atoms of each slab alone, for up to three pairs of endings. The values are those of the pair with the highest work of separation less the cost of its two cuts, which is the potential's less what the bare slabs gain in DFT. Band edges are those of the unstrained bulk crystals in HSE06, plus any spin–orbit shift from r²SCAN in VASP, lined up by the atoms' potentials in each slab's middle, and followed to the interface along any field there.", "check_against_measurements": {"summary": "The valence offsets were compared with published measurements on 103 pairs, whatever face was measured, and the conduction offsets on 40, many of them derived from measured gaps. They were 0.91 and 0.93 eV off (root mean square). Half of the valence offsets were within 0.38 eV, but 19 missed by over 1 eV, and the worst by 3.9 eV. Sorted afterwards, those with a face that is said to be made neutral by a partly filled plane, or with a warning of a field, did no better than predicting no change, and those with a gap of over 6 eV were about 1.2 eV off. The work and the dipole are unchecked. About a fifth of the library was added after this comparison: most of its magnets, ordered alloys and semimetals, every crystal of over 24 atoms, and those with Pr, Nd or a noble gas.", "properties": {"valence offset": {"bar": "missed, with a mean error in a change of 0.92 eV, against a bar of 0.35 and 1.76 for predicting no change", "least_change_taken_as_resolved": "0.95 eV"}, "conduction offset": {"bar": "missed, with a mean error in a change of 0.70 eV, against a bar of 0.35 and 1.42 for predicting no change", "least_change_taken_as_resolved": "0.95 eV"}}}, "known_limit": "Our DFT code often warns that a k-mesh, which is shifted off Γ, lacks the crystal's symmetry. For 107 bulk crystals with that warning, the HSE06 gaps were within 0.1 eV of VASP's. Its effect on the slabs is untested.", "warnings": ["Nothing tests how far the two crystals would react in time, or whether this interface could be grown. Other faces, endings or oxygen contents can give very different values."], "caution": "Some of these results are doubtful; see the notes after them.", "substrate": {"formula": "AlF3", "space_group": "R-3c", "lattice_lengths_A": [4.795, 4.795, 12.48], "face": "(01-12)", "cells_in_the_ending": 1, "outer_planes_before_relaxing": "F, F₂ at 1.4 Å, Al₂ at 1.7 Å, F₂ at 2.1 Å (the cut goes through a plane of F₂, and leaves it partly filled, with F)", "on_the_relaxed_bare_face": "each element's outermost atom lies at a depth of 0.0 Å for F and 1.6 Å for Al", "hse06_gap_eV": 10.75, "r2scan_rvv10_gap_without_spin_orbit_coupling_eV": 9.22, "spin_orbit_coupling_included": false, "bare_ionisation_energy_eV": 13.55, "bare_electron_affinity_eV": 2.81}, "film": {"formula": "HgCdO2", "space_group": "C2/m", "lattice_lengths_A": [6.019, 3.463, 6.466], "face": "(11-1)", "cells_in_the_ending": 1, "outer_planes_before_relaxing": "O, HgCd at 0.6 Å, O at 1.1 Å, O at 2.8 Å", "on_the_relaxed_bare_face": "each element's outermost atom lies at a depth of 0.0 Å for O, 0.1 Å for Hg and 0.3 Å for Cd", "note": "The lattice lengths are the unstrained crystal's, and the bare levels the strained film's.", "hse06_gap_eV": 1.85, "r2scan_rvv10_gap_without_spin_orbit_coupling_eV": 0.79, "spin_orbit_coupling_included": true, "bare_ionisation_energy_eV": 5.94, "bare_electron_affinity_eV": 4.09}, "fit": "2 cells of HgCdO₂(11-1) on 2 of AlF₃(01-12), with [112] along [20-2-1], in 47.9 Å² and 160 atoms; the film is strained by +4.3% and −0.3% in the plane and −3.4% along its normal", "values": {"valence_offset_eV": 5.01, "conduction_offset_eV": -3.89, "work_of_separation_J_per_m2": 0.79, "shortest_distance_across_A": 1.84, "interface_dipole_eV": -2.6, "alignment": "straddling (type I), with the lower conduction edge in HgCdO₂ and the higher valence edge in HgCdO₂"}, "standard_errors": {}, "definitions": {"valence_offset_eV": "The film's valence edge less the substrate's.", "conduction_offset_eV": "The film's conduction edge less the substrate's.", "work_of_separation_J_per_m2": "The energy to part the interface into two relaxed slabs, with the film still strained.", "shortest_distance_across_A": "The shortest distance between an atom of the substrate and one of the film.", "interface_dipole_eV": "How far joining raises the film's levels against the substrate's, from where a common vacuum level puts them."}, "search": ["the learned potential PET-MAD, with D3's dispersion, relaxed 32 placings, and has a work of separation of 0.74 J/m² for this one", "AlF₃ ends, before relaxing and in one cell of its face, in F, F₂ at 1.4 Å, Al₂ at 1.7 Å, F₂ at 2.1 Å (the cut goes through a plane of F₂, and leaves it partly filled, with F)", "HgCdO₂ ends, before relaxing and in one cell of its face, in O, HgCd at 0.6 Å, O at 1.1 Å, O at 2.8 Å"], "other_endings": [], "bonding": "shortest distance across 1.84 Å (O–Al, the film's atom first); contacts within 1.17 times their covalent radii and 0.7 Å of both atoms' shortest: O–Al 2.1 per nm² at 1.84 Å, Cd–F 2.1 per nm² at 2.21 Å", "structure": {"cell_A": [[4.795, 4.997, 0.0], [-4.795, 4.997, 0.0], [0.0, 0.0, 56.0]], "symbols": "F F F Al Al F F F F F F Al Al F F F F F F Al Al F F F F F F Al Al F F F F F F Al Al F F F F F F Al Al F F F F F F Al Al F F F F F F Al Al F F F F F F Al Al F F F F F F Al Al F F F F F F Al Al F F F F F F Al Al F F F O Hg Cd O O Hg Cd O O Hg Cd O O Hg Cd O O Hg Cd O O Hg Cd O O Hg Cd O O Hg Cd O O Hg Cd O O Hg Cd O O Hg Cd O O Hg Cd O O Hg Cd O O Hg Cd O O Hg Cd O O Hg Cd O", "substrate_atoms": 96, "positions_from_the_learned_potential_A": [[-0.48, 6.12, 7.12], [1.52, 2.05, 8.5], [1.11, 4.5, 8.45], [0.03, 5.98, 8.7], [2.39, 3.46, 9.05], [3.43, 4.88, 9.16], [-0.94, 7.48, 9.21], [1.85, 3.39, 10.69], [0.47, 0.88, 10.56], [3.83, 4.3, 11.99], [-1.44, 6.81, 12.0], [2.4, 3.29, 12.39], [0.01, 5.79, 12.32], [0.96, 2.27, 12.71], [1.44, 4.77, 12.71], [-0.48, 5.69, 14.09], [2.88, 3.19, 14.09], [1.44, 1.61, 15.47], [0.96, 4.11, 15.47], [-0.0, 5.59, 15.82], [2.4, 3.09, 15.82], [3.35, 4.57, 16.17], [-0.96, 7.07, 16.17], [1.91, 2.99, 17.55], [-4.31, 5.49, 17.55], [-0.96, 8.91, 18.93], [-1.44, 6.41, 18.93], [2.4, 2.89, 19.28], [-0.0, 5.39, 19.28], [0.96, 1.88, 19.63], [1.44, 4.38, 19.63], [-0.48, 5.29, 21.01], [-1.91, 7.79, 21.01], [-3.35, 6.19, 22.44], [0.94, 3.68, 22.35], [0.02, 5.19, 22.68], [2.4, 2.68, 22.73], [3.32, 4.17, 23.07], [-0.94, 6.66, 23.1], [1.91, 2.64, 24.48], [-4.41, 5.04, 24.54], [-1.02, 8.51, 25.97], [-1.41, 5.97, 25.77], [-2.43, 7.45, 26.21], [4.7, 4.98, 26.44], [0.89, 1.49, 26.46], [1.32, 3.96, 26.66], [-1.99, 7.15, 27.84], [-0.48, 1.12, 7.12], [1.52, 7.04, 8.5], [-3.69, 4.5, 8.45], [0.03, 0.99, 8.7], [-2.4, 3.46, 9.05], [-1.37, 4.88, 9.16], [-0.94, 2.48, 9.21], [-2.94, 3.39, 10.69], [0.47, 5.88, 10.56], [-0.96, 4.3, 11.99], [-1.44, 1.81, 12.0], [-2.39, 3.29, 12.39], [0.01, 0.79, 12.32], [0.96, 7.27, 12.71], [-3.35, 4.77, 12.71], [-0.48, 0.69, 14.09], [-1.91, 3.19, 14.09], [1.44, 6.61, 15.47], [-3.84, 4.11, 15.47], [-0.0, 0.59, 15.82], [-2.4, 3.09, 15.82], [-1.44, 4.57, 16.17], [-0.96, 2.07, 16.17], [1.91, 7.99, 17.55], [0.48, 5.49, 17.55], [-0.96, 3.91, 18.93], [3.35, 6.41, 18.93], [-2.4, 2.89, 19.28], [-0.0, 0.4, 19.28], [0.96, 6.87, 19.63], [-3.35, 4.38, 19.63], [4.31, 5.29, 21.01], [-1.91, 2.8, 21.01], [1.45, 6.22, 22.34], [0.96, 8.71, 22.42], [-0.01, 0.19, 22.8], [-2.39, 2.7, 22.75], [-1.41, 4.18, 23.12], [-0.96, 1.69, 23.1], [1.91, 7.56, 24.51], [0.65, 5.11, 24.36], [-0.95, 3.58, 25.8], [3.27, 5.99, 25.9], [-2.4, 2.51, 26.27], [0.06, 5.0, 25.97], [0.89, 6.4, 26.66], [-3.39, 3.96, 26.57], [-1.78, 2.54, 27.87], [1.02, 1.11, 48.88], [-0.32, 9.65, 48.71], [-1.56, 5.85, 48.57], [-1.67, 8.19, 48.41], [-1.59, 5.81, 46.3], [-2.9, 4.35, 45.97], [-1.7, 8.11, 46.05], [0.59, 7.91, 45.62], [-1.89, 7.99, 43.81], [-3.14, 6.49, 43.31], [0.46, 7.74, 43.3], [-4.38, 4.99, 42.8], [0.06, 7.46, 41.07], [-1.19, 5.96, 40.57], [0.01, 9.71, 40.57], [-2.43, 4.46, 40.07], [-0.4, 9.43, 38.34], [-1.64, 7.93, 37.84], [-2.84, 4.18, 37.83], [-2.88, 6.42, 37.33], [-3.24, 3.9, 35.6], [0.31, 7.39, 35.1], [-3.29, 6.14, 35.1], [-0.94, 5.89, 34.6], [-3.43, 5.97, 32.82], [0.06, 9.55, 32.4], [-1.14, 5.8, 32.36], [-1.26, 8.13, 31.97], [-1.32, 5.59, 30.12], [-2.56, 4.05, 29.82], [-1.2, 8.08, 29.69], [4.36, 4.99, 28.25], [-1.37, 3.61, 48.88], [2.08, 7.15, 48.71], [0.83, 3.35, 48.57], [0.73, 5.69, 48.41], [0.81, 3.31, 46.3], [-0.5, 1.85, 45.97], [0.7, 5.61, 46.05], [2.98, 5.41, 45.62], [0.51, 5.49, 43.81], [-0.74, 3.99, 43.31], [2.86, 5.24, 43.3], [-1.98, 2.49, 42.8], [2.45, 4.96, 41.07], [1.21, 3.46, 40.57], [2.41, 7.21, 40.57], [-0.03, 1.96, 40.07], [2.0, 6.93, 38.34], [0.76, 5.43, 37.84], [-0.44, 1.68, 37.83], [-0.48, 3.92, 37.33], [-0.85, 1.4, 35.6], [2.7, 4.9, 35.1], [-0.89, 3.65, 35.1], [1.46, 3.39, 34.6], [-1.04, 3.46, 32.8], [2.47, 7.0, 32.42], [1.24, 3.23, 32.34], [1.19, 5.52, 32.09], [1.26, 3.24, 30.01], [0.34, 1.64, 29.17], [0.88, 5.4, 29.85], [0.92, 7.54, 29.77]], "relaxed_positions_A": [[-0.48, 6.12, 7.12], [1.52, 2.05, 8.5], [1.11, 4.5, 8.45], [0.03, 5.98, 8.7], [2.39, 3.46, 9.05], [3.43, 4.88, 9.16], [-0.94, 7.48, 9.21], [1.85, 3.39, 10.69], [0.47, 0.88, 10.56], [3.83, 4.3, 11.99], [-1.44, 6.81, 12.0], [2.4, 3.29, 12.39], [0.01, 5.79, 12.32], [0.96, 2.27, 12.71], [1.44, 4.77, 12.71], [-0.48, 5.69, 14.09], [2.88, 3.19, 14.09], [1.44, 1.61, 15.47], [0.96, 4.11, 15.47], [0.0, 5.59, 15.82], [2.4, 3.09, 15.82], [3.35, 4.57, 16.17], [-0.96, 7.07, 16.17], [1.91, 2.99, 17.55], [-4.31, 5.49, 17.55], [-0.96, 8.91, 18.93], [-1.44, 6.41, 18.93], [2.4, 2.89, 19.28], [0.0, 5.39, 19.28], [0.96, 1.88, 19.63], [1.44, 4.38, 19.63], [-0.48, 5.29, 21.01], [-1.91, 7.79, 21.01], [-3.35, 6.2, 22.44], [0.95, 3.69, 22.35], [0.02, 5.2, 22.68], [2.4, 2.69, 22.73], [3.33, 4.17, 23.07], [-0.94, 6.67, 23.09], [1.92, 2.64, 24.48], [-4.42, 5.05, 24.53], [-1.03, 8.52, 25.96], [-1.4, 5.98, 25.77], [-2.43, 7.46, 26.2], [4.7, 4.98, 26.43], [0.9, 1.49, 26.45], [1.32, 3.97, 26.66], [-1.99, 7.17, 27.83], [-0.48, 1.12, 7.12], [1.52, 7.04, 8.5], [-3.69, 4.5, 8.45], [0.03, 0.99, 8.7], [-2.4, 3.46, 9.05], [-1.37, 4.88, 9.16], [-0.94, 2.48, 9.21], [-2.94, 3.39, 10.69], [0.47, 5.88, 10.56], [-0.96, 4.3, 11.99], [-1.44, 1.81, 12.0], [-2.39, 3.29, 12.39], [0.01, 0.79, 12.32], [0.96, 7.27, 12.71], [-3.35, 4.77, 12.71], [-0.48, 0.69, 14.09], [-1.91, 3.19, 14.09], [1.44, 6.61, 15.47], [-3.84, 4.11, 15.47], [0.0, 0.59, 15.82], [-2.4, 3.09, 15.82], [-1.44, 4.57, 16.17], [-0.96, 2.07, 16.17], [1.91, 7.99, 17.55], [0.48, 5.49, 17.55], [-0.96, 3.91, 18.93], [3.35, 6.41, 18.93], [-2.4, 2.89, 19.28], [0.0, 0.4, 19.28], [0.96, 6.87, 19.63], [-3.35, 4.38, 19.63], [4.31, 5.29, 21.01], [-1.91, 2.8, 21.01], [1.45, 6.22, 22.34], [0.96, 8.71, 22.42], [-0.01, 0.19, 22.79], [-2.39, 2.7, 22.76], [-1.41, 4.18, 23.11], [-0.96, 1.69, 23.1], [1.91, 7.57, 24.5], [0.64, 5.11, 24.37], [-0.95, 3.58, 25.8], [3.27, 5.99, 25.89], [-2.4, 2.51, 26.26], [0.06, 5.01, 25.97], [0.89, 6.41, 26.66], [-3.4, 3.96, 26.57], [-1.79, 2.54, 27.87], [1.01, 1.11, 48.84], [-0.33, 9.65, 48.67], [-1.57, 5.85, 48.54], [-1.67, 8.19, 48.37], [-1.6, 5.81, 46.26], [-2.91, 4.35, 45.93], [-1.71, 8.11, 46.01], [0.58, 7.91, 45.59], [-1.9, 7.99, 43.77], [-3.14, 6.49, 43.27], [0.45, 7.74, 43.27], [-4.39, 4.99, 42.77], [0.05, 7.46, 41.03], [-1.2, 5.96, 40.53], [0.0, 9.71, 40.53], [-2.44, 4.46, 40.03], [-0.4, 9.43, 38.3], [-1.65, 7.93, 37.8], [-2.85, 4.18, 37.8], [-2.89, 6.42, 37.3], [-3.25, 3.9, 35.56], [0.3, 7.4, 35.06], [-3.3, 6.15, 35.06], [-0.95, 5.89, 34.56], [-3.43, 5.97, 32.77], [0.05, 9.54, 32.38], [-1.15, 5.79, 32.34], [-1.28, 8.12, 31.97], [-1.31, 5.6, 30.07], [-2.57, 4.06, 29.81], [-1.21, 8.06, 29.7], [4.36, 4.98, 28.24], [-1.38, 3.61, 48.84], [2.07, 7.15, 48.67], [0.82, 3.35, 48.54], [0.72, 5.69, 48.37], [0.8, 3.31, 46.26], [-0.51, 1.86, 45.93], [0.69, 5.61, 46.01], [2.97, 5.41, 45.59], [0.5, 5.5, 43.77], [-0.75, 3.99, 43.27], [2.85, 5.24, 43.27], [-1.99, 2.49, 42.77], [2.44, 4.96, 41.03], [1.2, 3.46, 40.53], [2.4, 7.21, 40.53], [-0.04, 1.96, 40.03], [1.99, 6.93, 38.3], [0.75, 5.43, 37.8], [-0.45, 1.68, 37.8], [-0.49, 3.93, 37.3], [-0.86, 1.4, 35.56], [2.69, 4.9, 35.06], [-0.9, 3.65, 35.06], [1.45, 3.39, 34.56], [-1.04, 3.47, 32.76], [2.46, 7.0, 32.39], [1.23, 3.23, 32.32], [1.18, 5.51, 32.08], [1.26, 3.25, 29.98], [0.35, 1.64, 29.15], [0.89, 5.4, 29.83], [0.92, 7.55, 29.8]], "largest_force_eV_per_A": 0.061}, "notes_on_the_results": {"warnings": ["AlF₃'s bare levels, and so the dipole, are those of its partly filled plane, and may be far from a real surface's. So may the line-up, where the crystals hardly bond.", "The joined cell has rearranged, moving an atom of O in HgCdO₂ by 1.7 Å, and another search could end elsewhere."]}, "run_times": ["structure search with the learned potential PET-MAD and D3 (160 atoms): 552 s on 16 vCPUs (AMD EPYC).", "r²SCAN+rVV10 potentials and edges of a bulk crystal in our DFT code, 2 runs (4 to 8 atoms): 4 to 9 s each on 16 vCPUs (AMD EPYC).", "HSE06 band edges of a bulk crystal in our DFT code, 2 runs (4 to 8 atoms): 6 to 10 s each on 16 vCPUs (AMD EPYC, Intel Xeon).", "r²SCAN+rVV10 relaxation of a slab in our DFT code, 3 runs (64 to 160 atoms): 84 to 197 s each on 16 vCPUs (AMD EPYC, Intel Xeon).", "r²SCAN+rVV10 single point of a slab in our DFT code, 3 runs (64 to 160 atoms): 104 to 221 s each on 16 vCPUs (AMD EPYC, Intel Xeon)."]}